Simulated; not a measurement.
{"series": "Adsorption of fluorinating gases on Si₀.₅Ge₀.₅(100)-(2×1), with one Cl on each dimer atom", "what_changes": "the gas", "about": "These values are gathered from the members' own records, and the series may have further members that aren't given here. A pair of members is compared in the methods that have both. The methods disagree on it if two put it in opposite orders, each by more than any stated margin, and it's otherwise too close to tell if one is within that margin. Signs are counted likewise. A percentage is null where the mean size is within the margin. Agreement between methods doesn't show that they're right.", "quantities": [{"quantity": "adsorption energy, in eV", "methods_and_checks": ["Plane-wave PAW DFT, with one adsorbate in a periodic slab's cell. A learned potential proposed the poses, r²SCAN+rVV10 relaxed the best, and the other functionals took its lowest structure, which they relaxed again on metals and left as it was elsewhere, so another form may be lower in them. Each value is for the lowest structure found in which the adsorbate stays whole, counted from the clean slab and the free adsorbate, and is negative for binding. A member that reacted in every start, or in effect in its lowest structure, is missing. Reactions weren't searched for and no barrier was calculated, so a member with no remark on a lower product may be only metastable too. Members can also differ in their cell, as each one's coverage shows, and unlike surfaces in their slab's thickness and in how fully they're ended."], "members": [{"member": "HF", "note": "0.8 per nm²; hydrogen-bonded, reaching below the outermost atoms; its class is unchecked against measurements", "r²SCAN+rVV10": -0.41, "rev-vdW-DF2": -0.32, "RPBE-D3": -0.19, "HSE06-D3": -0.28, "ωB97M-V": -0.4}, {"member": "F2", "note": "0.8 per nm²; no bond to the surface; the search also met a lower product of a reaction, at -7.06 eV in r²SCAN+rVV10; its class is unchecked against measurements", "r²SCAN+rVV10": -0.15, "rev-vdW-DF2": -0.15, "RPBE-D3": -0.08, "HSE06-D3": -0.03, "ωB97M-V": -0.04}, {"member": "NF3", "note": "0.8 per nm²; no bond to the surface; the search also met a lower product of a reaction, at -5.18 eV in r²SCAN+rVV10; its class is unchecked against measurements", "r²SCAN+rVV10": -0.17, "rev-vdW-DF2": -0.12, "RPBE-D3": -0.08, "HSE06-D3": -0.11, "ωB97M-V": -0.16}, {"member": "SF6", "note": "0.8 per nm²; no bond to the surface; its class is unchecked against measurements", "r²SCAN+rVV10": -0.2, "rev-vdW-DF2": -0.14, "RPBE-D3": -0.12, "HSE06-D3": -0.16, "ωB97M-V": -0.19}, {"member": "ClF3", "note": "0.8 per nm²; Cl partly bonded to the surface's Cl at 2.67 Å; the search also met a lower product of a reaction, at -10.65 eV in r²SCAN+rVV10; its class is unchecked against measurements", "r²SCAN+rVV10": -0.48, "rev-vdW-DF2": -0.46, "RPBE-D3": -0.2, "HSE06-D3": -0.23, "ωB97M-V": -0.32}, {"member": "XeF2", "note": "0.8 per nm²; no bond to the surface; the search also met a lower product of a reaction, at -5.23 eV in r²SCAN+rVV10; its class is unchecked against measurements", "r²SCAN+rVV10": -0.43, "rev-vdW-DF2": -0.33, "RPBE-D3": -0.18, "HSE06-D3": -0.36, "ωB97M-V": -0.52}], "agreement": {"margin": 0.05, "all methods": {"on_each_member's_sign": {"agree": 5, "disagree": 0, "too_close_to_tell": 1}, "on_each_pair's_order": {"agree": 9, "disagree": 2, "too_close_to_tell": 4}}, "rev-vdW-DF2 against r²SCAN+rVV10": {"on_each_member's_sign": {"agree": 6, "disagree": 0}, "on_each_pair's_order": {"agree": 10, "disagree": 0, "too_close_to_tell": 5}, "mean_difference": 0.0533, "mean_absolute_difference_as_percent_of_the_mean_size": 17.4, "mean_absolute_difference_in_changes_between_members_as_percent_of_their_mean_size": 27.3}, "RPBE-D3 against r²SCAN+rVV10": {"on_each_member's_sign": {"agree": 6, "disagree": 0}, "on_each_pair's_order": {"agree": 9, "disagree": 0, "too_close_to_tell": 6}, "mean_difference": 0.165, "mean_absolute_difference_as_percent_of_the_mean_size": 53.8, "mean_absolute_difference_in_changes_between_members_as_percent_of_their_mean_size": 64.0}, "HSE06-D3 against r²SCAN+rVV10": {"on_each_member's_sign": {"agree": 5, "disagree": 0, "too_close_to_tell": 1}, "on_each_pair's_order": {"agree": 9, "disagree": 0, "too_close_to_tell": 6}, "mean_difference": 0.112, "mean_absolute_difference_as_percent_of_the_mean_size": 36.4, "mean_absolute_difference_in_changes_between_members_as_percent_of_their_mean_size": 49.6}, "ωB97M-V against r²SCAN+rVV10": {"on_each_member's_sign": {"agree": 5, "disagree": 0, "too_close_to_tell": 1}, "on_each_pair's_order": {"agree": 9, "disagree": 1, "too_close_to_tell": 5}, "mean_difference": 0.035, "mean_absolute_difference_as_percent_of_the_mean_size": 21.2, "mean_absolute_difference_in_changes_between_members_as_percent_of_their_mean_size": 58.7}}}]}